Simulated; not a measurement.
{"formula": "GaMo3Te3", "space_group": "P6_3/m", "property": "Bader charges", "method": {"name": "r²SCAN+rVV10, with Bader's analysis of the density", "program": "our DFT code", "known_error": "In our tests on over 100 crystals, our DFT code's and VASP's mean charges of an element differed by 0.01 e in the median, and by about 0.3 e at most, in perchlorates, where our DFT code's match a calculation with all the electrons."}, "notes": ["A Bader charge is not an oxidation state: in a salt it's usually smaller, and in an alloy it also counts how the atoms share the space.", "Our own script averages the atoms' charges, and gives any maximum of the density on a bond between two like atoms of a non-metal or metalloid to those atoms.", "Electrons between the atoms, as in an electride, count as an atom's unless the density has a maximum there.", "The values leave out spin–orbit coupling."], "caution": "The crystal's structure or ground state is in some doubt; see the notes after the results.", "structure": {"cell": {"a": 9.212, "c": 4.584}, "sites": [["Ga", "2c", "1/3", "2/3", 0.25], ["Mo", "6h", 0.0386, 0.181, 0.25], ["Te", "6h", 0.3873, 0.3049, 0.25]], "relaxed_in": "r²SCAN+rVV10", "starting_structure": "a guess, made by putting other elements into another crystal's structure, and relaxing or resizing it with learned potentials"}, "values": {"mean_charges_e": {"Ga": 0.5, "Mo": 0.46, "Te": -0.63}, "mean_basin_volumes_Å3": {"Ga": 22.8, "Mo": 15.2, "Te": 33.3}}, "ground_state": {"method": "r²SCAN+rVV10", "program": "our DFT code", "energy_above_hull_meV_per_atom": 83, "magnetic_order": "none"}, "notes_on_the_results": {"notes": ["The remaining notes are on the crystal's structure and ground state.", "The ground state's bands, in r²SCAN+rVV10, touch or overlap only slightly, and that functional can close a real gap."]}, "run_times": {"this_property": ["Our DFT code, r²SCAN+rVV10 single point with Bader charges (14 atoms, 396 k-points): 21 s on 16 vCPUs (Intel Xeon)."]}}